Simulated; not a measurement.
{"series": "Adsorption of Mo(CO)6 on NHx-ended nitrides", "what_changes": "the nitride", "about": "These values are gathered from the members' own records, and the series may have further members that aren't given here. A pair of members is compared in the methods that have both. The methods disagree on it if two put it in opposite orders, each by more than any stated margin, and it's otherwise too close to tell if one is within that margin. Signs are counted likewise. A percentage is null where the mean size is within the margin. Agreement between methods doesn't show that they're right.", "quantities": [{"quantity": "adsorption energy, in eV", "methods_and_checks": ["Plane-wave PAW DFT, with one adsorbate in a periodic slab's cell. A learned potential proposed the poses, r²SCAN+rVV10 relaxed the best, and the other functionals took its lowest structure, which they relaxed again on metals and left as it was elsewhere, so another form may be lower in them. Each value is for the lowest structure found in which the adsorbate stays whole, counted from the clean slab and the free adsorbate, and is negative for binding. A member that reacted in every start, or in effect in its lowest structure, is missing. Reactions weren't searched for and no barrier was calculated, so a member with no remark on a lower product may be only metastable too. Members can also differ in their cell, as each one's coverage shows, and unlike surfaces in their slab's thickness and in how fully they're ended."], "members": [{"member": "AlN(0001), with NH₂ on three in four of the top Al atoms and NH₃ on the rest", "note": "1.0 per nm²; no bond to the surface; its class is unchecked against measurements", "r²SCAN+rVV10": -0.46, "rev-vdW-DF2": -0.35, "RPBE-D3": -0.46, "HSE06-D3": -0.48, "ωB97M-V": -0.51}, {"member": "β-Si₃N₄(0001) with 6.0 NH₂ and 6.0 NH per nm²", "note": "0.7 per nm²; no bond to the surface; its class is unchecked against measurements", "r²SCAN+rVV10": -0.43, "rev-vdW-DF2": -0.33, "RPBE-D3": -0.42, "HSE06-D3": -0.49, "ωB97M-V": -0.44}, {"member": "TiN(111), with a full layer of NH in the places of the next N", "note": "1.1 per nm²; no bond to the surface; its class is unchecked against measurements", "r²SCAN+rVV10": -0.45, "rev-vdW-DF2": -0.37, "vdW-DF2": -0.42}, {"member": "GaN(0001), with NH₂ on three in four of the top Ga atoms and NH₃ on the rest", "note": "1.0 per nm²; no bond to the surface; its class is unchecked against measurements", "r²SCAN+rVV10": -0.48, "rev-vdW-DF2": -0.35, "RPBE-D3": -0.42, "HSE06-D3": -0.5, "ωB97M-V": -0.5}, {"member": "θ-TaN(0001), with a full layer of NH in the places of the next N", "note": "1.1 per nm²; no bond to the surface; its class is unchecked against measurements", "r²SCAN+rVV10": -0.46, "rev-vdW-DF2": -0.36, "vdW-DF2": -0.42}], "agreement": {"margin": 0.05, "all methods": {"on_each_member's_sign": {"agree": 5, "disagree": 0}, "on_each_pair's_order": {"agree": 0, "disagree": 0, "too_close_to_tell": 10}}, "rev-vdW-DF2 against r²SCAN+rVV10": {"on_each_member's_sign": {"agree": 5, "disagree": 0}, "on_each_pair's_order": {"agree": 0, "disagree": 0, "too_close_to_tell": 10}, "mean_difference": 0.104, "mean_absolute_difference_as_percent_of_the_mean_size": 22.8, "mean_absolute_difference_in_changes_between_members_as_percent_of_their_mean_size": null}, "RPBE-D3 against r²SCAN+rVV10": {"on_each_member's_sign": {"agree": 3, "disagree": 0}, "on_each_pair's_order": {"agree": 0, "disagree": 0, "too_close_to_tell": 3}, "mean_difference": 0.0233, "mean_absolute_difference_as_percent_of_the_mean_size": 5.1, "mean_absolute_difference_in_changes_between_members_as_percent_of_their_mean_size": null}, "HSE06-D3 against r²SCAN+rVV10": {"on_each_member's_sign": {"agree": 3, "disagree": 0}, "on_each_pair's_order": {"agree": 0, "disagree": 0, "too_close_to_tell": 3}, "mean_difference": -0.0333, "mean_absolute_difference_as_percent_of_the_mean_size": 7.3, "mean_absolute_difference_in_changes_between_members_as_percent_of_their_mean_size": null}, "ωB97M-V against r²SCAN+rVV10": {"on_each_member's_sign": {"agree": 3, "disagree": 0}, "on_each_pair's_order": {"agree": 0, "disagree": 0, "too_close_to_tell": 3}, "mean_difference": -0.0267, "mean_absolute_difference_as_percent_of_the_mean_size": 5.8, "mean_absolute_difference_in_changes_between_members_as_percent_of_their_mean_size": null}, "vdW-DF2 against r²SCAN+rVV10": {"on_each_member's_sign": {"agree": 2, "disagree": 0}, "on_each_pair's_order": {"agree": 0, "disagree": 0, "too_close_to_tell": 1}, "mean_difference": 0.035, "mean_absolute_difference_as_percent_of_the_mean_size": 7.7, "mean_absolute_difference_in_changes_between_members_as_percent_of_their_mean_size": null}}}]}